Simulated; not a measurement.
{"material": "Imma BaAg₂(011) on P2₁/c La₂SiO₅(10-1)", "family": "metals on semiconductors and insulators", "design": {"substrate": "La2SiO5", "film": "BaAg2", "fit": 1}, "method": "One abrupt interface between two stoichiometric slabs in vacuum, at 0 K, with the film strained to the substrate. Indices are on the axes of each space group's standard setting. Each crystal was relaxed beforehand in r²SCAN+rVV10 in VASP. The learned potential PET-MAD ranked its faces and endings, and with D3 chose the arrangement, and but for magnetic metals and some other magnets set the film's thinning and inner displacements and each slab's far face, which DFT holds as they are. r²SCAN+rVV10 in our DFT code (PAW, 480 eV, dipole correction) relaxed up to 6 Å on each side of the interface, and the same atoms of each slab alone, for up to three pairs of endings. The values are those of the pair with the highest work of separation less the cost of its two cuts, which is the potential's less what the bare slabs gain in DFT. Band edges are those of the unstrained bulk crystals in HSE06, plus any spin–orbit shift from r²SCAN in VASP, lined up by the atoms' potentials in each slab's middle, and followed to the interface along any field there.", "check_against_measurements": {"summary": "The barriers were compared with published measurements on 249 pairs, whatever face was measured and with a pair's two barriers related by its measured gap, and were 0.45 eV off for electrons and 0.53 for holes (root mean square), with the largest misses on wide gaps. Their differences between two substrates under one metal beat predicting none, though for electrons only narrowly without the gaps of over 5 eV, but those between two metals on one substrate didn't: they were 0.44 eV off against 0.38, though 70% of those measured at 0.2 eV or more had the right sign. The works were compared with those of 62 pairs, mostly from liquid drops on ceramics or glass and then raised by 28% (the median by which the solid metals' calculated surface energies exceed their liquids' measured surface tensions), and were 0.76 J/m² too high on average, most of all on nitrides, SiC and diamond, and their differences were worse than predicting none (1.04 against 0.54 J/m²). The dipole is unchecked. Where two metals' barriers were calculated to differ by 0.65 eV or more, the measured difference was typically a third of that, so a ranking of metals is the calculation's, and may not hold in real contacts. The 25 electron barriers that were calculated at 0.6 eV or less, with 1.5 eV or more for holes, were 0.5 eV too low on average. About a fifth of the library was added after this comparison: most of its magnets, ordered alloys and semimetals, every crystal of over 24 atoms, and those with Pr, Nd or a noble gas. Eleven electron barriers with those metals, seven of them Cr's, were then 0.77 eV off, or 0.43 without Cr on BN, which was 2.2 eV too low. Three more were stopped unfinished.", "properties": {"electron barrier": {"bar": "missed, with an error in a change of substrate of 0.63 eV, against a bar of 0.40 and 1.31 for predicting no change", "least_change_taken_as_resolved": "0.65 eV"}, "hole barrier": {"bar": "missed, with an error in a change of substrate of 0.80 eV, against a bar of 0.40 and 1.71 for predicting no change", "least_change_taken_as_resolved": "0.8 eV"}}, "failed": {"a barrier's change between two metals on one substrate": "an error of 0.44 eV, against a bar of 0.40 and 0.38 for predicting no change", "work of separation": "an error in a change of 1.04 J/m², against a bar of 0.45 and 0.54 for predicting no change"}}, "known_limit": "Against measurements of liquid metals on crystals with a gap, this method's works of separation did worse than predicting no change. They are those of ideal, clean faces, and can be many times the measured ones, above all on diamond, SiC and nitrides.", "warnings": ["Only those faces of La₂SiO₅ that have small cells were tried, so it may have one of lower energy.", "Nothing tests how far the two crystals would react in time, or whether this interface could be grown. Other faces, endings or oxygen contents can give very different values."], "substrate": {"formula": "La2SiO5", "space_group": "P2_1/c", "lattice_lengths_A": [9.279, 7.502, 7.012], "face": "(10-1)", "cells_in_the_ending": 1, "outer_planes_before_relaxing": "O₂, O₃ at 0.4 Å, La₂Si at 1.0 Å, La₂Si at 1.3 Å", "on_the_relaxed_bare_face": "each element's outermost atom lies at a depth of 0.0 Å for O, 0.9 Å for La and 1.0 Å for Si", "hse06_gap_eV": 6.24, "r2scan_rvv10_gap_without_spin_orbit_coupling_eV": 5.07, "spin_orbit_coupling_included": true, "bare_ionisation_energy_eV": 6.97, "bare_electron_affinity_eV": 0.72}, "film": {"formula": "BaAg2", "space_group": "Imma", "lattice_lengths_A": [4.95, 7.989, 8.359], "face": "(011)", "cells_in_the_ending": 1, "outer_planes_before_relaxing": "BaAg, Ag at 1.1 Å, Ag at 2.3 Å", "on_the_relaxed_bare_face": "each element's outermost atom lies at a depth of 0.0 Å for Ba and 0.4 Å for Ag", "note": "The lattice lengths are the unstrained crystal's, and the bare levels the strained film's.", "bare_work_function_eV": 2.3}, "fit": "5 cells of BaAg₂(011) on 2 of La₂SiO₅(10-1), with [31-1] along [101], in 145.3 Å² and 252 atoms; the film is strained by +4.0% and −2.4% in the plane and −0.4% along its normal", "values": {"electron_barrier_eV": 1.86, "hole_barrier_eV": 4.38, "work_of_separation_J_per_m2": 0.84, "shortest_distance_across_A": 2.59, "interface_dipole_eV": -0.28}, "standard_errors": {}, "definitions": {"electron_barrier_eV": "The substrate's conduction edge less the Fermi level.", "hole_barrier_eV": "The Fermi level less the substrate's valence edge.", "work_of_separation_J_per_m2": "The energy to part the interface into two relaxed slabs, with the film still strained.", "shortest_distance_across_A": "The shortest distance between an atom of the substrate and one of the film.", "interface_dipole_eV": "How far joining raises the film's levels against the substrate's, from where a common vacuum level puts them."}, "search": ["the learned potential PET-MAD, with D3's dispersion, relaxed 32 placings, and has a work of separation of 0.84 J/m² for this one", "La₂SiO₅ ends, before relaxing and in one cell of its face, in O₂, O₃ at 0.4 Å, La₂Si at 1.0 Å, La₂Si at 1.3 Å", "BaAg₂ ends, before relaxing and in one cell of its face, in BaAg, Ag at 1.1 Å, Ag at 2.3 Å"], "other_endings": [], "bonding": "shortest distance across 2.59 Å (Ba–O, the film's atom first); contacts within 1.17 times their covalent radii and 0.7 Å of both atoms' shortest: Ba–O 5.5 per nm² at 2.59–2.89 Å, Ba–Si 1.4 per nm² at 3.28–3.36 Å, Ag–La 5.5 per nm² at 3.40–3.92 Å", "structure": {"cell_A": [[0.0, 9.682, 0.0], [-15.003, 0.0, 0.0], [0.0, 0.0, 43.2]], "symbols": "O O O O O La La Si Si La La O O O O O O O O O O La La Si Si La La O O O O O O O O O O La La Si Si La La O O O O O O O O O O La La Si Si La La O O O O O O O O O O La La Si Si La La O O O O O O O O O O La La Si Si La La O O O O O O O O O O La La Si Si La La O O O O O O O O O O La La Si Si La La O O O O O O O O O O La La Si Si La La O O O O O O O O O O La La Si Si La La O O O O O O O O O O La La Si Si La La O O O O O O O O O O La La Si Si La La O O O O O Ba Ag Ag Ag Ag Ba Ba Ag Ag Ag Ag Ba Ba Ag Ag Ag Ag Ba Ba Ag Ag Ag Ag Ba Ba Ag Ag Ag Ag Ba Ba Ag Ag Ag Ag Ba Ba Ag Ag Ag Ag Ba Ba Ag Ag Ag Ag Ba Ba Ag Ag Ag Ag Ba Ba Ag Ag Ag Ag Ba", "substrate_atoms": 192, "positions_from_the_learned_potential_A": [[-6.87, 5.78, 6.89], [-3.57, 2.33, 7.17], [-4.74, 9.48, 7.32], [-1.84, 4.46, 7.44], [-0.92, 9.47, 7.54], [-4.8, 4.43, 7.73], [-6.59, 8.07, 7.81], [-0.51, 5.23, 7.93], [-4.39, 1.22, 8.02], [-2.77, 8.19, 8.23], [-1.31, 2.09, 8.21], [-4.62, 6.65, 8.51], [-5.67, 2.0, 8.63], [-0.93, 6.59, 8.78], [-7.15, 4.16, 8.84], [-3.24, 0.77, 9.14], [-4.28, 4.27, 10.01], [-0.32, 0.87, 10.31], [-6.51, 8.15, 10.31], [-1.89, 2.99, 10.48], [-2.8, 7.98, 10.57], [-6.4, 2.95, 10.82], [-4.69, 6.58, 10.96], [-3.17, 3.73, 11.1], [-6.94, 9.49, 11.18], [-0.93, 6.62, 11.31], [-2.6, 0.58, 11.45], [-6.53, 5.25, 11.72], [-5.66, 0.55, 11.81], [-2.76, 5.08, 11.94], [-4.03, 2.67, 12.01], [-0.53, 8.92, 12.27], [-6.97, 2.81, 13.2], [-3.47, 9.06, 13.46], [-4.74, 6.65, 13.53], [-1.86, 1.49, 13.67], [-0.95, 6.49, 13.75], [-4.91, 1.5, 14.04], [-6.57, 5.1, 14.15], [-0.58, 2.26, 14.28], [-4.34, 8.0, 14.37], [-2.82, 5.16, 14.5], [-1.15, 8.77, 14.62], [-4.7, 3.77, 14.9], [-5.61, 8.77, 14.99], [-0.99, 3.61, 15.12], [-7.22, 1.21, 15.19], [-3.22, 7.45, 15.45], [-4.28, 1.35, 16.39], [-0.28, 7.59, 16.65], [-6.51, 5.19, 16.72], [-1.89, 0.03, 16.85], [-2.8, 5.03, 16.93], [-6.35, 0.03, 17.22], [-4.69, 3.64, 17.33], [-3.17, 0.79, 17.47], [-6.92, 6.54, 17.55], [-0.94, 3.7, 17.69], [-2.6, 7.3, 17.8], [-6.55, 2.31, 18.09], [-5.65, 7.31, 18.17], [-2.76, 2.14, 18.31], [-4.03, 9.42, 18.37], [-0.53, 5.98, 18.63], [-6.97, 9.56, 19.57], [-3.51, 6.11, 19.92], [-4.7, 3.68, 19.98], [-1.86, 8.25, 20.04], [-0.96, 3.55, 20.15], [-4.87, 8.23, 20.41], [-6.55, 2.16, 20.52], [-0.56, 8.98, 20.65], [-4.34, 5.03, 20.83], [-2.8, 2.22, 20.88], [-1.15, 5.83, 20.98], [-4.68, 0.81, 21.34], [-5.64, 5.7, 21.48], [-0.97, 0.62, 21.53], [-7.15, 7.88, 21.46], [-3.2, 4.5, 21.9], [-4.29, 8.01, 22.81], [-0.24, 4.68, 23.0], [-6.53, 2.29, 23.1], [-1.89, 6.73, 23.29], [-2.77, 2.14, 23.36], [-6.4, 6.76, 23.59], [-4.7, 0.7, 23.71], [-3.16, 7.52, 23.9], [-7.08, 3.55, 24.01], [-0.88, 0.75, 24.01], [-2.48, 4.36, 24.19], [-6.58, 9.03, 24.17], [-5.88, 4.41, 24.67], [-2.73, 8.95, 24.62], [-3.94, 6.48, 24.88], [-0.44, 3.02, 24.92], [-14.37, 5.78, 6.89], [-11.07, 2.33, 7.17], [-12.24, 9.48, 7.32], [-9.34, 4.46, 7.44], [-8.43, 9.47, 7.54], [-12.3, 4.43, 7.73], [-14.09, 8.07, 7.81], [-8.02, 5.23, 7.93], [-11.9, 1.22, 8.02], [-10.27, 8.19, 8.23], [-8.81, 2.09, 8.21], [-12.12, 6.65, 8.51], [-13.17, 2.0, 8.63], [-8.43, 6.59, 8.78], [-14.65, 4.16, 8.84], [-10.74, 0.77, 9.14], [-11.78, 4.27, 10.01], [-7.82, 0.87, 10.31], [-14.01, 8.15, 10.31], [-9.39, 2.99, 10.48], [-10.3, 7.98, 10.57], [-13.9, 2.95, 10.82], [-12.2, 6.58, 10.96], [-10.67, 3.73, 11.1], [-14.44, 9.49, 11.18], [-8.43, 6.62, 11.31], [-10.1, 0.58, 11.45], [-14.04, 5.25, 11.72], [-13.16, 0.55, 11.81], [-10.26, 5.08, 11.94], [-11.53, 2.67, 12.01], [-8.03, 8.92, 12.27], [-14.47, 2.81, 13.2], [-10.97, 9.06, 13.46], [-12.25, 6.65, 13.53], [-9.36, 1.49, 13.67], [-8.45, 6.49, 13.75], [-12.41, 1.5, 14.04], [-14.07, 5.1, 14.15], [-8.09, 2.26, 14.28], [-11.84, 8.0, 14.37], [-10.32, 5.16, 14.5], [-8.66, 8.77, 14.62], [-12.2, 3.77, 14.9], [-13.11, 8.77, 14.99], [-8.5, 3.61, 15.12], [-14.72, 1.21, 15.19], [-10.72, 7.45, 15.45], [-11.78, 1.35, 16.39], [-7.78, 7.59, 16.65], [-14.01, 5.19, 16.72], [-9.4, 0.03, 16.85], [-10.3, 5.03, 16.93], [-13.85, 0.03, 17.22], [-12.19, 3.64, 17.33], [-10.67, 0.79, 17.47], [-14.42, 6.54, 17.55], [-8.44, 3.7, 17.69], [-10.1, 7.3, 17.8], [-14.05, 2.31, 18.09], [-13.15, 7.31, 18.17], [-10.26, 2.14, 18.31], [-11.53, 9.42, 18.37], [-8.03, 5.98, 18.63], [-14.47, 9.56, 19.57], [-10.96, 6.08, 19.88], [-12.2, 3.69, 19.97], [-9.35, 8.23, 20.03], [-8.45, 3.54, 20.16], [-12.38, 8.22, 20.37], [-14.05, 2.15, 20.47], [-8.06, 8.96, 20.63], [-11.82, 5.05, 20.8], [-10.31, 2.22, 20.86], [-8.65, 5.79, 21.01], [-12.18, 0.79, 21.26], [-13.11, 5.79, 21.39], [-8.47, 0.61, 21.5], [-14.71, 7.88, 21.5], [-10.73, 4.54, 21.92], [-11.71, 8.03, 22.69], [-8.01, 4.6, 23.17], [-14.01, 2.22, 22.96], [-9.15, 7.08, 23.14], [-10.35, 2.05, 23.28], [-13.73, 6.76, 23.59], [-12.22, 0.62, 23.65], [-10.54, 7.57, 23.75], [-14.36, 3.57, 23.8], [-8.45, 0.59, 23.9], [-10.33, 4.16, 24.29], [-14.08, 8.99, 24.11], [-13.06, 4.24, 24.45], [-10.34, 8.92, 24.67], [-11.32, 6.44, 24.64], [-8.15, 2.79, 25.02], [-1.95, 5.82, 36.31], [-4.65, 8.17, 35.89], [-2.25, 9.39, 35.27], [-0.33, 7.68, 33.99], [-1.0, 5.07, 32.99], [-3.67, 7.39, 32.89], [-0.1, 7.61, 30.33], [-2.76, 0.11, 30.62], [-3.46, 7.08, 29.64], [-1.83, 5.6, 27.86], [-14.71, 7.16, 26.95], [-2.61, 9.02, 27.25], [-7.95, 7.76, 36.31], [-10.65, 0.43, 35.89], [-8.25, 1.65, 35.27], [-6.33, 9.61, 33.99], [-7.0, 7.01, 32.99], [-9.67, 9.33, 32.89], [-6.07, 9.49, 30.26], [-8.77, 2.11, 30.68], [-9.52, 9.27, 29.57], [-7.86, 7.78, 27.94], [-5.99, 9.23, 26.7], [-8.34, 1.96, 27.45], [-13.95, 0.02, 36.31], [-1.65, 2.37, 35.89], [-14.26, 3.58, 35.27], [-12.33, 1.87, 33.99], [-13.0, 8.95, 32.99], [-0.67, 1.58, 32.89], [-12.21, 1.75, 30.29], [-14.84, 4.06, 30.52], [-0.7, 1.55, 29.28], [-14.04, 0.15, 27.48], [-11.69, 1.56, 26.88], [-14.14, 3.75, 27.06], [-4.95, 1.95, 36.31], [-7.65, 4.3, 35.89], [-5.25, 5.52, 35.27], [-3.33, 3.81, 33.99], [-4.0, 1.2, 32.99], [-6.67, 3.52, 32.89], [-3.17, 3.64, 30.43], [-5.85, 5.98, 30.55], [-6.42, 3.39, 29.56], [-4.93, 1.88, 27.62], [-2.45, 2.93, 27.27], [-5.18, 5.4, 27.01], [-10.95, 3.89, 36.31], [-13.65, 6.24, 35.89], [-11.26, 7.45, 35.27], [-9.33, 5.74, 33.99], [-10.0, 3.14, 32.99], [-12.67, 5.45, 32.89], [-9.16, 5.62, 30.38], [-11.78, 7.95, 30.59], [-12.54, 5.43, 29.54], [-10.88, 4.06, 27.79], [-8.63, 5.4, 26.99], [-11.23, 7.69, 27.03]], "relaxed_positions_A": [[-6.87, 5.78, 6.89], [-3.57, 2.33, 7.17], [-4.74, 9.48, 7.32], [-1.84, 4.46, 7.44], [-0.92, 9.47, 7.54], [-4.8, 4.43, 7.73], [-6.59, 8.07, 7.81], [-0.51, 5.23, 7.93], [-4.39, 1.22, 8.02], [-2.77, 8.19, 8.23], [-1.31, 2.09, 8.21], [-4.62, 6.65, 8.51], [-5.67, 2.0, 8.63], [-0.93, 6.59, 8.78], [-7.15, 4.16, 8.84], [-3.24, 0.77, 9.14], [-4.28, 4.27, 10.01], [-0.32, 0.87, 10.31], [-6.51, 8.15, 10.31], [-1.89, 2.99, 10.48], [-2.8, 7.98, 10.57], [-6.4, 2.95, 10.82], [-4.69, 6.58, 10.96], [-3.17, 3.73, 11.1], [-6.94, 9.49, 11.18], [-0.93, 6.62, 11.31], [-2.6, 0.58, 11.45], [-6.53, 5.25, 11.72], [-5.66, 0.55, 11.81], [-2.76, 5.08, 11.94], [-4.03, 2.67, 12.01], [-0.53, 8.92, 12.27], [-6.97, 2.81, 13.2], [-3.47, 9.06, 13.46], [-4.74, 6.65, 13.53], [-1.86, 1.49, 13.67], [-0.95, 6.49, 13.75], [-4.91, 1.5, 14.04], [-6.57, 5.1, 14.15], [-0.58, 2.26, 14.28], [-4.34, 8.0, 14.37], [-2.82, 5.16, 14.5], [-1.15, 8.77, 14.62], [-4.7, 3.77, 14.9], [-5.61, 8.77, 14.99], [-0.99, 3.61, 15.12], [-7.22, 1.21, 15.19], [-3.22, 7.45, 15.45], [-4.28, 1.35, 16.39], [-0.28, 7.59, 16.65], [-6.51, 5.19, 16.72], [-1.89, 0.03, 16.85], [-2.8, 5.03, 16.93], [-6.35, 0.03, 17.22], [-4.69, 3.64, 17.33], [-3.17, 0.79, 17.47], [-6.92, 6.54, 17.55], [-0.94, 3.7, 17.69], [-2.6, 7.3, 17.8], [-6.55, 2.31, 18.09], [-5.65, 7.31, 18.17], [-2.76, 2.14, 18.31], [-4.03, 9.42, 18.37], [-0.53, 5.98, 18.63], [-6.97, 9.56, 19.57], [-3.51, 6.12, 19.9], [-4.71, 3.69, 19.95], [-1.87, 8.25, 20.03], [-0.95, 3.55, 20.12], [-4.89, 8.23, 20.42], [-6.56, 2.16, 20.54], [-0.58, 8.98, 20.65], [-4.34, 5.04, 20.81], [-2.8, 2.23, 20.9], [-1.15, 5.84, 20.99], [-4.68, 0.82, 21.33], [-5.65, 5.73, 21.45], [-0.98, 0.63, 21.53], [-7.16, 7.88, 21.45], [-3.21, 4.5, 21.88], [-4.28, 8.02, 22.78], [-0.23, 4.69, 22.99], [-6.53, 2.3, 23.1], [-1.89, 6.73, 23.28], [-2.78, 2.14, 23.36], [-6.39, 6.76, 23.6], [-4.7, 0.69, 23.71], [-3.16, 7.53, 23.88], [-7.09, 3.56, 24.01], [-0.87, 0.76, 24.04], [-2.49, 4.38, 24.2], [-6.57, 9.03, 24.18], [-5.91, 4.44, 24.68], [-2.73, 8.95, 24.61], [-3.97, 6.48, 24.84], [-0.45, 3.05, 24.92], [-14.37, 5.78, 6.89], [-11.07, 2.33, 7.17], [-12.24, 9.48, 7.32], [-9.34, 4.46, 7.44], [-8.43, 9.47, 7.54], [-12.3, 4.43, 7.73], [-14.09, 8.07, 7.81], [-8.02, 5.23, 7.93], [-11.9, 1.22, 8.02], [-10.27, 8.19, 8.23], [-8.81, 2.09, 8.21], [-12.12, 6.65, 8.51], [-13.17, 2.0, 8.63], [-8.43, 6.59, 8.78], [-14.65, 4.16, 8.84], [-10.74, 0.77, 9.14], [-11.78, 4.27, 10.01], [-7.82, 0.87, 10.31], [-14.01, 8.15, 10.31], [-9.39, 2.99, 10.48], [-10.3, 7.98, 10.57], [-13.9, 2.95, 10.82], [-12.2, 6.58, 10.96], [-10.67, 3.73, 11.1], [-14.44, 9.49, 11.18], [-8.43, 6.62, 11.31], [-10.1, 0.58, 11.45], [-14.04, 5.25, 11.72], [-13.16, 0.55, 11.81], [-10.26, 5.08, 11.94], [-11.53, 2.67, 12.01], [-8.03, 8.92, 12.27], [-14.47, 2.81, 13.2], [-10.97, 9.06, 13.46], [-12.25, 6.65, 13.53], [-9.36, 1.49, 13.67], [-8.45, 6.49, 13.75], [-12.41, 1.5, 14.04], [-14.07, 5.1, 14.15], [-8.09, 2.26, 14.28], [-11.84, 8.0, 14.37], [-10.32, 5.16, 14.5], [-8.66, 8.77, 14.62], [-12.2, 3.77, 14.9], [-13.11, 8.77, 14.99], [-8.5, 3.61, 15.12], [-14.72, 1.21, 15.19], [-10.72, 7.45, 15.45], [-11.78, 1.35, 16.39], [-7.78, 7.59, 16.65], [-14.01, 5.19, 16.72], [-9.4, 0.03, 16.85], [-10.3, 5.03, 16.93], [-13.85, 0.03, 17.22], [-12.19, 3.64, 17.33], [-10.67, 0.79, 17.47], [-14.42, 6.54, 17.55], [-8.44, 3.7, 17.69], [-10.1, 7.3, 17.8], [-14.05, 2.31, 18.09], [-13.15, 7.31, 18.17], [-10.26, 2.14, 18.31], [-11.53, 9.42, 18.37], [-8.03, 5.98, 18.63], [-14.47, 9.56, 19.57], [-10.96, 6.09, 19.85], [-12.22, 3.7, 19.94], [-9.36, 8.23, 20.02], [-8.44, 3.54, 20.14], [-12.4, 8.22, 20.39], [-14.06, 2.14, 20.49], [-8.07, 8.96, 20.62], [-11.83, 5.06, 20.78], [-10.32, 2.22, 20.88], [-8.66, 5.8, 21.03], [-12.18, 0.8, 21.25], [-13.11, 5.81, 21.37], [-8.48, 0.61, 21.5], [-14.72, 7.87, 21.48], [-10.74, 4.54, 21.9], [-11.69, 8.03, 22.68], [-8.01, 4.61, 23.14], [-14.0, 2.24, 22.97], [-9.14, 7.1, 23.14], [-10.36, 2.05, 23.27], [-13.72, 6.77, 23.6], [-12.22, 0.62, 23.66], [-10.53, 7.58, 23.76], [-14.36, 3.58, 23.81], [-8.46, 0.6, 23.92], [-10.35, 4.17, 24.3], [-14.09, 9.0, 24.08], [-13.06, 4.28, 24.45], [-10.34, 8.93, 24.68], [-11.31, 6.45, 24.65], [-8.17, 2.8, 25.01], [-1.92, 5.81, 36.33], [-4.63, 8.16, 35.91], [-2.23, 9.38, 35.28], [-0.3, 7.66, 34.01], [-0.97, 5.06, 33.01], [-3.64, 7.38, 32.91], [-0.09, 7.6, 30.33], [-2.74, 0.11, 30.62], [-3.44, 7.08, 29.66], [-1.83, 5.61, 27.86], [-14.7, 7.16, 26.96], [-2.59, 9.03, 27.26], [-7.92, 7.75, 36.33], [-10.63, 0.42, 35.91], [-8.23, 1.63, 35.28], [-6.3, 9.6, 34.01], [-6.97, 7.0, 33.01], [-9.64, 9.31, 32.91], [-6.06, 9.49, 30.27], [-8.76, 2.1, 30.69], [-9.51, 9.26, 29.58], [-7.85, 7.81, 27.92], [-5.95, 9.24, 26.71], [-8.32, 1.96, 27.45], [-13.92, 0.0, 36.33], [-1.63, 2.35, 35.91], [-14.23, 3.57, 35.28], [-12.31, 1.86, 34.01], [-12.97, 8.93, 33.01], [-0.64, 1.57, 32.91], [-12.2, 1.74, 30.29], [-14.82, 4.05, 30.53], [-0.68, 1.54, 29.28], [-14.04, 0.16, 27.45], [-11.67, 1.55, 26.88], [-14.13, 3.74, 27.08], [-4.92, 1.94, 36.33], [-7.63, 4.29, 35.91], [-5.23, 5.5, 35.28], [-3.3, 3.79, 34.01], [-3.97, 1.19, 33.01], [-6.64, 3.5, 32.91], [-3.15, 3.64, 30.44], [-5.83, 5.98, 30.56], [-6.42, 3.4, 29.58], [-4.92, 1.91, 27.65], [-2.41, 2.92, 27.31], [-5.18, 5.39, 27.02], [-10.92, 3.87, 36.33], [-13.63, 6.22, 35.91], [-11.23, 7.44, 35.28], [-9.3, 5.73, 34.01], [-9.97, 3.12, 33.01], [-12.65, 5.44, 32.91], [-9.15, 5.62, 30.37], [-11.77, 7.94, 30.6], [-12.53, 5.43, 29.54], [-10.87, 4.05, 27.8], [-8.62, 5.4, 27.0], [-11.23, 7.69, 27.05]], "largest_force_eV_per_A": 0.071}, "run_times": ["structure search with the learned potential PET-MAD and D3 (252 atoms): 696 s on 16 vCPUs (AMD EPYC).", "r²SCAN+rVV10 potentials and edges of a bulk crystal in our DFT code (32 atoms): 19 s on 16 vCPUs (Intel Xeon).", "HSE06 band edges of a bulk crystal in our DFT code (32 atoms): 12 s on 60 vCPUs (AMD EPYC).", "r²SCAN+rVV10 relaxation of a slab in our DFT code, 2 runs (192 to 252 atoms): 316 to 1,584 s each on 16 vCPUs (AMD EPYC).", "r²SCAN+rVV10 single point of a slab in our DFT code (252 atoms): 395 s on 60 vCPUs (Intel Xeon).", "r²SCAN+rVV10 single point of a slab in our DFT code (192 atoms): 436 s on 16 vCPUs (Intel Xeon).", "r²SCAN+rVV10 relaxation of a slab in our DFT code (60 atoms): 283 s on 16 vCPUs (AMD EPYC).", "r²SCAN+rVV10 single point of a slab in our DFT code (60 atoms): 258 s on 16 vCPUs (AMD EPYC)."]}